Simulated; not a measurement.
{"property": "local vibrational modes of a defect", "host": "zinc-blende GaP", "formula": "GaP", "defect": "O on a site of P paired with a vacancy of Ga", "symbol": "O_P–v_Ga", "charge": "-2", "space_group_of_the_host": "F-43m", "series": ["Local modes of O on a site of P paired with another defect, in zinc-blende GaP", "Local modes of O_P–v_Ga in zinc-blende GaP, by charge", "Local modes of O_P–v_Ga(-2) across hosts"], "method": "Every value is calculated by DFT, and not measured, in the plane-wave PAW program VASP 6.6.1, and is in the meta-GGA r²SCAN unless it's under another method's name. The cell has 64 sites, on the lattice of r²SCAN in our DFT code, with a shifted 2×2×2 k-mesh, a cutoff of 500 eV and the PAW files Ga_d_GW, O_GW_new and P_GW. Its charge has a uniform background, and its forces no correction for that. Each run began with a rough one in PBEsol, from neutral atoms, whose mismatch in charge can set off a BRMIX warning there. The form and spin that it starts from were the lowest at this charge in HSE06, in a search of many sites, shapes and spins in our DFT code, on an earlier build, in which this charge is stable for some Fermi levels. That leaves out states whose carrier spreads into the host's bands. Such a search misses a lower form in about 4% of cases. r²SCAN relaxed that start, and moved the light atom (O#1) by ±0.02 Å along three axes. The other force constants began as the perfect supercell's in r²SCAN, with guessed springs for new bonds. Those that a local mode needs were then calculated, by further moves along it, until at least 95% of it lay along calculated moves. That analysis is by our own code. To compare methods, r²SCAN, the screened hybrid HSE06 and the GGAs PBEsol and RPBE were each set to relax the defect in a cell of 64 sites with one k-point, and to move it there along the highest of those modes, up to three (only the highest of a degenerate set), allowing for a small change in their shape. All keep that one lattice. Each method's own would change its values. There is no dispersion term, spin–orbit coupling, temperature or zero-point expansion of the lattice.", "lab_check": "For modes of heavier atoms, r²SCAN passed a check against 45 measured lines in semiconductors, with none in an oxide. It found no mode for one. Its harmonic values of the rest were 2.0% off on average and 9% at worst, and its changes between defects in one host were 8% off, with the right sign in 269 of the 270 that were over 3%. HSE06 was about 2% off, and PBEsol and RPBE 3 to 4% too low. Over both H and heavier atoms, 45 isotope shifts were 4.6% off. Most of the measured lines were read in abstracts, reviews and tables, and no mode in a gap of the host's bands was among them.", "known_error": "No larger cell was tried in this host. In silicon, a cell of this size with this k-mesh mostly gave wavenumbers up to 3% lower than one of 216 sites, and another structure for H beside Pt or Ag. Harder PAW files at 950 eV changed 115 defects' modes by 0.5% on average and 7% at most. Moving every atom changed three defects' by at most 0.2%. A mode near a band's edge can count as local in one cell and not in another, and one can be missed if it's weakly localised, above all in a gap, or if it lies mostly on a displaced neighbour. Under 1,000 cm⁻¹ HSE06's values, which come from its forces, are now and then rough. ", "definitions": "A local mode here lies outside the perfect crystal's phonon bands (over 1% above their top, or in a gap and 2.5% clear of them), and has at least 30% of its kinetic energy on the light atoms and their neighbours. The defect's other atoms may have modes of their own, which are given apart, and only where they were calculated and lie over 2% above the bands. The point group is that of the atoms within about 3 Å of the defect, to 0.05 Å. Modes that it makes degenerate are given as one, at their mean, since the cell's shape and its k-points can split them, and can lower the point group too. Wavenumbers are harmonic unless they're called anharmonic, and are for each element's commonest isotope. Whether a mode shows in infrared absorption or Raman scattering isn't calculated. A light atom's force constants and own wavenumbers are with every other atom held, along its three principal axes, and aren't lines of a spectrum. Its quartiles are those of the wavenumbers among which its kinetic energy along that axis is shared once all atoms move. Inside the host's bands these are rough, since they rest mostly on the perfect crystal's force constants, and are no sharp lines. A small v is a vacancy.", "notes": ["A light atom's bond is 1.0% off that of the search, whose cell had 216 sites, so this cell may be too small for it.", "HSE06 has no value for a mode that may mix strongly with others in that method, or that it found unstable.", "RPBE has no value for a mode that may mix strongly with others in that method, or that it found unstable."], "structure_in_r²SCAN": {"shape": "One O lies 0.53 Å from a 4-fold site of P, with 3 Ga at 2.00 Å. A 4-fold site of Ga is empty, 2.90 Å from the O.", "point_group": "C3v", "atoms_Å": {"O#1": "0.000 0.000 0.000", "Ga#2": "0.957 -1.471 0.958", "Ga#3": "0.958 0.958 -1.471", "Ga#4": "-1.472 0.958 0.959"}, "largest_force_left_eV/Å": 0.008}, "electrons_in_r²SCAN": {"net_spin_μB": 0, "least_gap_within_one_spin_at_the_k_point_eV": 1.22, "energies_of_other_net_spins_above_it_unrelaxed_with_64_sites_and_one_k_point_eV": {"2 μB": 1.59}}, "top_of_the_host's_phonon_bands_in_r²SCAN": "398 cm⁻¹, from the force constants of a perfect cell of 216 sites. Those lack the long-range field of the longest longitudinal optical waves, which may lie higher, or in a gap. Without that field a gap among the optical bands can also close, and a mode in it then isn't listed.", "local_modes": [{"r²SCAN_wavenumber_cm⁻¹": 438, "degeneracy": 2, "split_in_this_cell_into_cm⁻¹": [438, 438], "lies": "10% above the host's phonon bands", "shares_of_its_kinetic_energy": {"O#1": 0.85}, "isotopes_in_r²SCAN": [{"change": "¹⁸O in place of ¹⁶O at O#1", "wavenumber_cm⁻¹": 417, "shift_cm⁻¹": -20.7}], "by_method_with_64_sites_and_one_k_point_cm⁻¹": {"r²SCAN": 435, "HSE06": 442, "PBEsol": 425, "RPBE": 426}, "methods'_range_as_%_of_their_mean": 3.8}, {"r²SCAN_wavenumber_cm⁻¹": 278, "degeneracy": 1, "lies": "in the gap between the host's phonon bands, from 255 to 329 cm⁻¹", "shares_of_its_kinetic_energy": {"O#1": 0.59, "Ga#2": 0.04, "Ga#3": 0.04, "Ga#4": 0.04}, "moves_for_a_longest_of_1": {"O#1": "-0.58 -0.58 -0.58", "Ga#2": "0.09 -0.02 0.09", "Ga#3": "0.09 0.09 -0.03", "Ga#4": "-0.02 0.09 0.09"}, "changes_of_bonds_with_those_moves": {"O#1–Ga#2": 0.23, "O#1–Ga#3": 0.23, "O#1–Ga#4": 0.23}, "direction_of_O#1's_move": "0° from a ⟨111⟩ direction", "isotopes_in_r²SCAN": [{"change": "¹⁸O in place of ¹⁶O at O#1", "wavenumber_cm⁻¹": 269, "shift_cm⁻¹": -9.6}], "by_method_with_64_sites_and_one_k_point_cm⁻¹": {"r²SCAN": 274, "PBEsol": 273}, "methods'_range_as_%_of_their_mean": 0.4}], "light_atoms_in_r²SCAN": [{"atom": "O#1", "neighbours_Å": {"Ga#2": 2.0, "Ga#3": 2.0, "Ga#4": 2.001}, "principal_axes": [{"axis": "-0.03 0.72 -0.69", "force_constant_eV/Å²": 10.3, "own_wavenumber_cm⁻¹": 418, "quartiles_cm⁻¹": [440, 440, 440]}, {"axis": "0.82 -0.38 -0.43", "force_constant_eV/Å²": 10.3, "own_wavenumber_cm⁻¹": 418, "quartiles_cm⁻¹": [440, 440, 440]}, {"axis": "-0.58 -0.58 -0.58", "force_constant_eV/Å²": 4.18, "own_wavenumber_cm⁻¹": 266, "quartiles_cm⁻¹": [280, 280, 280]}]}], "bonds_by_method_with_64_sites_and_one_k_point_Å": {"mean from O#1 to Ga#2, Ga#3 and Ga#4": {"r²SCAN": 2.001, "HSE06": 1.996, "PBEsol": 2.001, "RPBE": 2.019}}, "host_crystal": {"primitive_cell_Å": ["2.7260 -2.7260 0.0000", "-2.7260 0.0000 -2.7260", "2.7260 2.7260 0.0000"], "supercell_matrices": {"64 sites": [[-2, -4, -2], [-2, 0, 2], [-2, 0, -2]]}}, "run_times": ["r²SCAN relaxation, force constants and local modes, in VASP, in the small cell, on a 2×2×2 k-mesh (63 atoms): 5,571 s on 32 vCPUs (Intel Xeon).", "r²SCAN relaxation and displacements, in VASP, in the small cell (63 atoms): 1,918 s on 16 vCPUs (AMD EPYC).", "HSE06 relaxation and displacements, in VASP, in the small cell (63 atoms): 1,608 s on 32 vCPUs (AMD EPYC).", "PBEsol relaxation and displacements, in VASP, in the small cell (63 atoms): 269 s on 16 vCPUs (AMD EPYC).", "RPBE relaxation and displacements, in VASP, in the small cell (63 atoms): 922 s on 16 vCPUs (AMD EPYC).", "r²SCAN single point at another spin, in VASP, in the small cell (63 atoms): 234 s on 16 vCPUs (AMD EPYC)."]}